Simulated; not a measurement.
{"property": "local vibrational modes of a defect", "host": "β-Si₃N₄", "formula": "Si3N4", "defect": "O on a site of N paired with Si on a site of N", "symbol": "O_N–Si_N", "charge": "-2", "space_group_of_the_host": "P6_3/m", "series": ["Local modes of O on a site of N paired with another defect, in β-Si₃N₄", "Local modes of O_N–Si_N in β-Si₃N₄, by charge", "Local modes of O_N–Si_N(-2) across hosts"], "method": "Every value is calculated by DFT, and not measured, in the plane-wave PAW program VASP 6.6.1, and is in the meta-GGA r²SCAN unless it's under another method's name. The cell has 84 sites, on the lattice of r²SCAN in our DFT code, with one mean-value k-point, a cutoff of 500 eV and the PAW files N_GW_new, O_GW_new and Si. Its charge has a uniform background, and its forces no correction for that. Each run began with a rough one in PBEsol, from neutral atoms, whose mismatch in charge can set off a BRMIX warning there. The form and spin that it starts from were the lowest at this charge in HSE06, in a search of many sites, shapes and spins in our DFT code, on an earlier build, in which this charge is stable for some Fermi levels. That leaves out states whose carrier spreads into the host's bands. Such a search misses a lower form in about 4% of cases. r²SCAN relaxed that start, and moved the light atom (O#1) by ±0.02 Å along three axes. The other force constants began as the perfect supercell's in r²SCAN, with guessed springs for new bonds. Those that a local mode needs were then calculated, by further moves along it, until at least 95% of it lay along calculated moves. That analysis is by our own code. To compare methods, the screened hybrid HSE06 and the GGAs PBEsol and RPBE were each set to relax the defect in that cell, and to move it there along the highest of those modes, up to three (only the highest of a degenerate set), allowing for a small change in their shape. All keep that one lattice. Each method's own would change its values. There is no dispersion term, spin–orbit coupling, temperature or zero-point expansion of the lattice.", "lab_check": "For modes of heavier atoms, r²SCAN passed a check against 45 measured lines in semiconductors, with none in an oxide. It found no mode for one. Its harmonic values of the rest were 2.0% off on average and 9% at worst, and its changes between defects in one host were 8% off, with the right sign in 269 of the 270 that were over 3%. HSE06 was about 2% off, and PBEsol and RPBE 3 to 4% too low. Over both H and heavier atoms, 45 isotope shifts were 4.6% off. Most of the measured lines were read in abstracts, reviews and tables, and no mode in a gap of the host's bands was among them.", "known_error": "In 95 defects in oxides, nitrides and other crystals with wide gaps, a cell of about twice this size changed local modes by 0.5% on average and 2.6% at most, but for one that relaxed otherwise. A 2×2×2 k-mesh changed those of about 120 defects by 0.2% on average and 3% at most. Harder PAW files at 950 eV changed 115 defects' modes by 0.5% on average and 7% at most. Moving every atom changed three defects' by at most 0.2%. A mode near a band's edge can count as local in one cell and not in another, and one can be missed if it's weakly localised, above all in a gap, or if it lies mostly on a displaced neighbour. Under 1,000 cm⁻¹ HSE06's values, which come from its forces, are now and then rough. ", "definitions": "A local mode here lies outside the perfect crystal's phonon bands (over 1% above their top, or in a gap and 2.5% clear of them), and has at least 30% of its kinetic energy on the light atoms and their neighbours. The defect's other atoms may have modes of their own, which are given apart, and only where they were calculated and lie over 2% above the bands. The point group is that of the atoms within about 3 Å of the defect, to 0.05 Å. Modes that it makes degenerate are given as one, at their mean, since the cell's shape and its k-points can split them, and can lower the point group too. Wavenumbers are harmonic unless they're called anharmonic, and are for each element's commonest isotope. Whether a mode shows in infrared absorption or Raman scattering isn't calculated. A light atom's force constants and own wavenumbers are with every other atom held, along its three principal axes, and aren't lines of a spectrum. Its quartiles are those of the wavenumbers among which its kinetic energy along that axis is shared once all atoms move. Inside the host's bands these are rough, since they rest mostly on the perfect crystal's force constants, and are no sharp lines. A small v is a vacancy.", "structure_in_r²SCAN": {"shape": "One Si lies between the sites, with 4 Si at 2.17 to 2.68 Å and 1 N at 2.76 Å. One O lies between the sites, with 2 Si at 1.63 to 1.64 Å. A 3-fold site of N is empty, 2.30 Å from the Si and 1.17 Å from the O. A 3-fold site of N is empty, 1.11 Å from the Si and 3.26 Å from the O. The two empty sites are 2.81 Å apart. Those two atoms are 3.07 Å apart.", "point_group": "C1", "atoms_Å": {"O#1": "0.000 0.000 0.000", "Si#2": "-0.796 -1.288 0.596", "Si#3": "1.567 0.207 -0.437", "Si#4": "0.508 -2.188 2.088", "Si#5": "3.999 -0.944 -2.065"}, "largest_force_left_eV/Å": 0.007}, "electrons_in_r²SCAN": {"net_spin_μB": 0, "least_gap_within_one_spin_at_the_k_point_eV": 2.72, "energies_of_other_net_spins_above_it_unrelaxed_eV": {"2 μB": 2.15}}, "top_of_the_host's_phonon_bands_in_r²SCAN": "1121 cm⁻¹, from the force constants of a perfect cell of 168 sites. Those lack the long-range field of the longest longitudinal optical waves, which may lie higher, or in a gap. Without that field a gap among the optical bands can also close, and a mode in it then isn't listed.", "local_modes": [{"r²SCAN_wavenumber_cm⁻¹": 754, "degeneracy": 1, "lies": "in the gap between the host's phonon bands, from 735 to 854 cm⁻¹, but so near them that the longest longitudinal optical waves, which the cell lacks, may reach it", "shares_of_its_kinetic_energy": {"Si#3": 0.19, "O#1": 0.16, "Si#2": 0.16, "Si#5": 0.07}, "moves_for_a_longest_of_1": {"O#1": "-0.64 0.72 -0.28", "Si#2": "-0.12 -0.61 0.40", "Si#3": "0.79 -0.01 -0.19", "Si#4": "-0.13 0.07 -0.03", "Si#5": "-0.31 0.08 0.38"}, "changes_of_bonds_with_those_moves": {"O#1–Si#2": 1.05, "O#1–Si#3": 1.25}, "isotopes_in_r²SCAN": [{"change": "¹⁸O in place of ¹⁶O at O#1", "no_value": "It then mixes with other modes, or no longer counts as local."}], "by_method_cm⁻¹": {"r²SCAN": 754, "HSE06": 756, "PBEsol": 731, "RPBE": 733}, "methods'_range_as_%_of_their_mean": 3.4}], "light_atoms_in_r²SCAN": [{"atom": "O#1", "neighbours_Å": {"Si#2": 1.627, "Si#3": 1.64}, "angle_between_them_°": 132, "principal_axes": [{"axis": "-0.78 -0.50 0.38", "force_constant_eV/Å²": 53.2, "own_wavenumber_cm⁻¹": 951, "quartiles_cm⁻¹": [870, 1060, 1100]}, {"axis": "-0.61 0.75 -0.26", "force_constant_eV/Å²": 16.5, "own_wavenumber_cm⁻¹": 529, "quartiles_cm⁻¹": [320, 420, 690]}, {"axis": "0.15 0.43 0.89", "force_constant_eV/Å²": 9.45, "own_wavenumber_cm⁻¹": 401, "quartiles_cm⁻¹": [280, 360, 440]}]}], "bonds_by_method_Å": {"mean from O#1 to Si#2 and Si#3": {"r²SCAN": 1.634, "HSE06": 1.632, "PBEsol": 1.655, "RPBE": 1.66}}, "host_crystal": {"primitive_cell_Å": ["0.0000 0.0000 -2.9061", "3.8027 -6.5865 0.0000", "-7.6055 0.0000 0.0000"], "supercell_matrices": {"84 sites": [[2, 1, 0], [2, -1, -1], [-2, 0, -1]]}}, "run_times": ["r²SCAN relaxation, force constants and local modes, in VASP, in the small cell (84 atoms): 1,048 s on 16 vCPUs (Intel Xeon).", "HSE06 relaxation and displacements, in VASP, in the small cell (84 atoms): 595 s on 16 vCPUs (Intel Xeon).", "PBEsol relaxation and displacements, in VASP, in the small cell (84 atoms): 292 s on 16 vCPUs (AMD EPYC).", "RPBE relaxation and displacements, in VASP, in the small cell (84 atoms): 248 s on 16 vCPUs (Intel Xeon).", "r²SCAN single point at another spin, in VASP, in the small cell (84 atoms): 80 s on 16 vCPUs (AMD EPYC)."]}